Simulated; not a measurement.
{"formula": "Y4GeO8", "space_group": "Pnma", "property": "lattice thermal conductivity", "of": {"temperature_K": 300}, "method": {"name": "the phonons' Boltzmann equation with three-phonon, four-phonon and isotope scattering, and wave-like tunnelling between branches, on forces from r²SCAN", "program": "The DFT code, phono3py 4.13 and FourPhonon 1.3, with our own scripts for the force constants", "known_error": "In our test of r²SCAN near 300 K on 44 crystals that are bonded in three dimensions, it lay typically 13% above single crystals' measured values and 50% above polycrystals', and one in ten was off by a factor of 2."}, "notes": ["The crystal is taken as perfectly ordered, and any mixing of its elements on one kind of site, as in a solid solution, would usually lower the conductivity, and greatly if their masses differ widely.", "The conductivity is a mean over directions, for the perfect lattice as it is at 0 K, whether or not that survives to this temperature.", "The force constants were fitted to the forces in 36 randomly displaced supercells, with Born charges found by perturbation theory with r²SCAN.", "The strongest bonds set the cubic forces' share, which says little of a loosely held atom.", "The carriers' medians are weighted by the heat that each mode carries, and that of the free path needn't be the product of the other two. These medians follow whichever modes still carry the heat, so more scattering can raise them.", "Branches are counted from the lowest at each wavevector.", "The phonons' mesh has 75 wavevectors, and a listed mode's share of the heat is that of all its equivalent wavevectors together. The modes nearest Γ also stand for the longer waves that the mesh misses, so their shares, and those of the lowest frequencies, depend on the mesh. The four-phonon rates are sampled at random, so the lifetime and share of a mode that is scattered mostly that way can be far off.", "Tunnelling between branches is in the conductivity, and is left out of the shares of the heat and of the medians.", "An element's sites are numbered in the order in which the structure lists them.", "Wavevectors q are in the reciprocal axes of the conventional cell.", "The remaining notes are on the crystal's structure and ground state.", "The gap in r²SCAN is typically 20 to 30% too narrow, by our tests."], "structure": {"cell": {"a": 18.201, "b": 7.098, "c": 5.438}, "sites": [["Y", "4c", 0.0202, 0.25, 0.0251], ["Y", "4c", 0.2157, 0.25, 0.0289], ["Y", "8d", 0.0975, 0.0067, 0.531], ["Ge", "4c", 0.3205, 0.25, 0.491], ["O", "4c", 0.1215, 0.25, 0.2767], ["O", "4c", 0.1214, 0.25, 0.7764], ["O", "4c", 0.3356, 0.25, 0.8132], ["O", "4c", 0.4016, 0.25, 0.3114], ["O", "8d", 0.0095, 0.5258, 0.2575], ["O", "8d", 0.2261, 0.5557, 0.8645]], "relaxed_in": "r²SCAN", "starting_structure": "a guess, made by putting other elements into another crystal's structure, and relaxing or resizing it with learned potentials"}, "values": {"conductivity_W_per_m_K": 3.6, "conductivity_by_axis_W_per_m_K": {"a": 2.6, "b": 4.2, "c": 3.8}, "isotopically_pure_conductivity_W_per_m_K": 3.6, "conductivity_in_100_nm_grains_W_per_m_K": 2.9, "conductivity_by_axis_within_one_100_nm_grain_W_per_m_K": {"a": 2.0, "b": 3.4, "c": 3.3}, "frequency_below_which_heat_is_carried_in_100_nm_grains_cm-1": {"50%": 87, "90%": 233}, "percent_of_heat_by_the_lowest_three_branches_in_100_nm_grains": 29, "lattice_thermal_diffusivity_mm2_per_s": 1.5, "isochoric_heat_capacity_MJ_per_m3_K": 2.39, "heat_carriers": {"median_free_path_nm": 17, "median_speed_km_per_s": 2.7, "median_lifetime_ps": 5.7, "percent_of_heat_capacity_that_carries_half_the_heat": 1.1}, "frequency_below_which_heat_is_carried_cm-1": {"50%": 72, "90%": 196}, "percent_of_heat_by_frequency_cm-1": {"0 to 50": 33, "50 to 100": 37, "100 to 150": 14, "150 to 200": 6, "200 to 250": 3, "250 to 300": 2, "300 to 350": 1, "over 350": 4}, "percent_of_heat_by_branch": {"1": 15, "2": 17, "3": 6, "4": 8, "5": 6, "6": 4, "7 to 156": 44}, "modes_that_carry_the_most_heat": [{"branch": 1, "at": "q = (1/3, 1/5, 0)", "equivalent_wavevectors": 4, "frequency_cm-1": 35, "speed_km_per_s": 3.1, "lifetime_ps": 24, "percent_of_heat": 3.8}, {"branch": 1, "at": "q = (0, 1/5, 0)", "equivalent_wavevectors": 2, "frequency_cm-1": 30, "speed_km_per_s": 3.2, "lifetime_ps": 35, "percent_of_heat": 3.6}, {"branch": 2, "at": "q = (1/3, 1/5, 0)", "equivalent_wavevectors": 4, "frequency_cm-1": 36, "speed_km_per_s": 3.1, "lifetime_ps": 23, "percent_of_heat": 3.6}, {"branch": 1, "at": "q = (1/3, 0, 0)", "equivalent_wavevectors": 2, "frequency_cm-1": 20, "speed_km_per_s": 3.3, "lifetime_ps": 55, "percent_of_heat": 3.2}, {"branch": 2, "at": "q = (0, 1/5, 0)", "equivalent_wavevectors": 2, "frequency_cm-1": 33, "speed_km_per_s": 3.3, "lifetime_ps": 27, "percent_of_heat": 3.0}, {"branch": 3, "at": "q = (1/3, 0, 0)", "equivalent_wavevectors": 2, "frequency_cm-1": 31, "speed_km_per_s": 4.4, "lifetime_ps": 25, "percent_of_heat": 2.7}, {"branch": 8, "at": "q = (1/3, 0, 1/5)", "equivalent_wavevectors": 4, "frequency_cm-1": 88, "speed_km_per_s": 4.5, "lifetime_ps": 5.8, "percent_of_heat": 2.6}, {"branch": 4, "at": "q = (1/3, 1/5, 1/5)", "equivalent_wavevectors": 8, "frequency_cm-1": 61, "speed_km_per_s": 3.2, "lifetime_ps": 6.5, "percent_of_heat": 2.3}], "heat_capacity_weighted_anharmonic_linewidth_percent_of_frequency": 2.0, "cubic_forces_at_classical_thermal_displacements_percent_of_harmonic": 14, "four_phonon_percent_of_heat_carrying_phonons_scattering": 16, "tunnelling_percent_of_conductivity": 16}, "ground_state": {"method": "r²SCAN", "program": "dft", "energy_above_hull_meV_per_atom": 0, "magnetic_order": "none"}, "notes_on_the_results": {"notes": ["The conductivity would be 22% higher without four-phonon scattering, and unchanged in the relaxation-time approximation.", "Our own correction for the longest sound waves, which phono3py's mesh samples poorly, gives 11% of the conductivity.", "The grains' walls are taken to scatter every phonon. The conductivity in grains includes 0.59 W/(m K) of tunnelling, which was calculated again with the walls' scattering added to the modes' widths. The values by axis within one grain include tunnelling.", "Tunnelling isn't calculated again for the mean values without four-phonon scattering and with one isotope of each element, but is held at 0.58 W/(m K).", "By the fitted force constants, the lowest optical mode at Γ is 36 cm⁻¹, moving the atoms mostly along a, with 66% of its kinetic energy on Y (66% on Y3) and 32% on O (16% on O6); and the lowest mode of the waves that double the cell, at q = (1/2, 0, 0), is 30 cm⁻¹, moving the atoms mostly along c, with 63% of its kinetic energy on Y (31% on Y3 and 16% on Y2), 24% on O and 14% on Ge. Under 40 cm⁻¹ the fit can be off by tens of cm⁻¹, and can hide a weak instability. A mode can be low because its atoms are heavy, so these shares needn't show which atom is held most loosely.", "A separate calculation of its harmonic spectrum, by frozen waves, found no imaginary mode at its own wavevectors."]}, "run_times": {"this_property": ["Drawing of randomly displaced supercells: 5 s on 4 vCPUs (AMD EPYC).", "r²SCAN single point, 40 runs: from 9 s (156 atoms, 2 k-points) to 65 s (260 atoms, 3 k-points) on 16 vCPUs (AMD EPYC), summing to 23 min.", "r²SCAN DFPT permittivity and Born charges with their ground state (52 atoms, 16 k-points, further k-points of its own for the field's response): 83 s on 16 vCPUs (AMD EPYC).", "phono3py and FourPhonon, phonon Boltzmann transport with three-phonon scattering and randomly sampled four-phonon processes, after a fit of force constants to given forces (52 atoms, 75 three-phonon q-points): 11 min on 16 vCPUs (AMD EPYC).", "Together these used 9.4 vCPU-hours."]}}